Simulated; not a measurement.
{"formula": "Ba4AcIr3O12", "space_group": "C2/m", "property": "magnetic ground state among collinear orders", "method": {"name": "r²SCAN", "program": "The DFT code, and the DFT code for spin–orbit coupling, in r²SCAN's locally collinear form", "known_error": "On insulators without a U in our tests, it told rightly whether a magnet has a net moment or is an antiferromagnet in 124 of 135, missed measured ordered moments by 0.4 μB on average, and gave an order to 9 of 22 that really have none."}, "notes": ["The moments are spins alone, and a site's is that within a sphere whose radius is about 0.4 of its atom's shortest bond. That holds only a third to three quarters of a 4d or 5d ion's spin.", "A label such as Ir2 counts that element's sites, in the structure's order.", "The values with spin–orbit coupling rest on a further run, with no atom moved and the spins started along c. All the others leave it out.", "The magnetic orders were compared without spin–orbit coupling, which is strong on Ir, and can change which is lowest."], "caution": "Some of these results are doubtful; see the notes after them.", "structure": {"cell": {"a": 10.222, "b": 6.006, "c": 10.959, "beta": 110.7}, "sites": [["Ba", "4i", 0.1304, 0, 0.3917], ["Ba", "4i", 0.2667, 0, 0.823], ["Ac", "2a", 0, 0, 0], ["Ir", "2d", 0, 0.5, 0.5], ["Ir", "4i", 0.4346, 0, 0.2541], ["O", "4i", 0.2519, 0, 0.1236], ["O", "4i", 0.3728, 0, 0.6051], ["O", "8j", 0.0064, 0.2636, 0.8371], ["O", "8j", 0.1121, 0.264, 0.6282]], "relaxed_in": "r²SCAN", "starting_structure": "a guess, made by putting other elements into another crystal's structure, and relaxing or resizing it with learned potentials"}, "values": {"magnetic_order": "antiferromagnetic", "kind_of_order_is_decided_in_this_method": true, "net_moment_μB_per_formula_unit": 0.0, "site_moments_μB": {"Ir2": [0.47, -0.47], "O1": [0.14, -0.14], "O2": [0.08, -0.08], "O3": [0.05, -0.05], "O4": [0.03, -0.03]}, "with_spin_orbit": {"sizes_of_spin_moments_μB": {"Ir": {"from": 0.0, "to": 0.46}}}, "without_it_on_the_same_k_points": {"sizes_of_spin_moments_μB": {"Ir": {"from": 0.0, "to": 0.48}}}, "list_of_orders": [{"order": "the ground state's order (spins opposed in all of the Ir2–Ir2 pairs at 5.06 Å, none at 5.93 Å and all at 6.17 Å)", "energy_meV_per_magnetic_atom": -8.2}, {"order": "spins opposed in all of the Ir2–Ir2 pairs at 5.06 Å, half at 5.93 Å and none at 6.17 Å", "energy_meV_per_magnetic_atom": -6.1}, {"order": "parallel spins", "energy_meV_per_magnetic_atom": 0}, {"order": "spins opposed in none of the Ir2–Ir2 pairs at 5.06 Å, half at 5.93 Å and all at 6.17 Å (0.4 μB on Ir)", "energy_meV_per_magnetic_atom": 2.5}]}, "ground_state": {"method": "r²SCAN", "program": "The DFT code, and the DFT code for spin–orbit coupling, in r²SCAN's locally collinear form", "energy_above_hull_meV_per_atom": 1}, "notes_on_the_results": {"notes": ["By their coarse meshes of k-points, the list's energies can be several meV off.", "Spins are opposed in all of the Ir2–Ir2 pairs at 5.07 Å and in none at 5.93 Å. The spins form alternating (001) layers, 5.0 to 5.2 Å apart.", "This is the lowest state found from nine collinear starts. The list's distances and energies, per magnetic atom, are from rougher runs with fewer k-points, on the structure relaxed from parallel spins. With the two compared states relaxed and with the full k-points, this state lies 9.3 meV per magnetic atom below parallel spins. The list leaves out further states, from +2.9 up. The atoms that count as magnetic here are 2/3 of the Ir.", "Without a U, the gap in r²SCAN of a compound with moments on an open d shell can be several times too narrow.", "The two runs' gaps are 0.22 eV with the coupling and 0.18 eV without it. The gap with the coupling is given as it stands, so its difference from the ground state's own gap includes the change of PAW data. The spins' common axis was held where it started, and another may be lower in energy.", "With spin–orbit coupling, Ir's spin density can point many ways within each atom, and r²SCAN has no unique form for that. The run with it takes the locally collinear form, which follows the spin's direction at each point. The gap and Ir's spin can depend strongly on that choice, and on the code. The projected form, which is the DFT code's default and takes only the spin along one axis, tends to give narrower gaps, and the multicollinear form wider ones. None is known to be the most accurate.", "The integral of the spin density's size, whatever its direction, is 2.41 μB per formula unit with the coupling and 2.49 without it."]}}